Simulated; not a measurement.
{"formula": "LiTeI4", "space_group": "Cccm", "property": "orbital make-up of the electronic states", "method": {"name": "r²SCAN+rVV10, with Löwdin's projections of the states", "program": "our DFT code", "known_error": "In our tests on 61 crystals, our DFT code and VASP agreed within 0.05 eV on a centre and 1 point on a share nine times in ten, but another choice of orbitals often changes a share by 10 to 60% of itself, and typically moves a centre by 0.1 eV, or by 0.3 for an early metal's d and 0.7 for a metal's p."}, "notes": ["Our DFT code projects the states on free atoms' orbitals, made orthogonal by Löwdin's method, and our own script averages over energy, so counts and shares are approximate.", "A shell's centre is the mean energy of the middle 80% of its filled states, over all its element's atoms, and its marks are the means around their 10% and 90% points. Its count includes its share of the bonds, so a formally empty shell has one too.", "Energies are from the Fermi level, and states are counted down to −17 eV. A shell may have gaps between its marks, so its centre is a mean and needn't be a level. Weight in a distant band can pull a mark far out, and the centre too.", "Densities of states are of both spins, and are converged to about 5%, except beside narrow peaks and in dips. Those at the Fermi level are averaged over about 0.1 eV, so beside a steep edge they take in its tail.", "The rest of the states lies in shells that aren't named, such as most elements' outer s, or in no orbital, as between the atoms. Most metals' empty p shells aren't projected on, so their neighbours' counts and shares take in part of that weight.", "These states are calculated without spin–orbit coupling, which would split I 5p and Te 5p."], "caution": "The crystal's structure or ground state is in some doubt; see the notes after the results.", "structure": {"cell": {"a": 8.667, "b": 11.728, "c": 8.595}, "sites": [["Li", "4a", 0, 0, 0.25], ["Te", "4e", 0.25, 0.25, 0], ["I", "8h", 0, 0.2529, 0.25], ["I", "8l", 0.2418, 0, 0]], "relaxed_in": "r²SCAN+rVV10", "starting_structure": "a guess, made by putting other elements into another crystal's structure, and relaxing or resizing it with learned potentials"}, "values": {"filled_shells": {"Te 5s": {"electrons_per_atom": 1.9, "centre_eV": -11.82, "lower_mark_eV": -13.9, "upper_mark_eV": -6.0}, "Te 5p": {"electrons_per_atom": 3.5, "centre_eV": null, "lower_mark_eV": null, "upper_mark_eV": -0.9}, "I 5p": {"electrons_per_atom": 5.3, "centre_eV": -2.1, "lower_mark_eV": -4.3, "upper_mark_eV": -1.0}}, "states_at_the_fermi_level_per_eV_per_atom": 0.15, "mean_states_per_eV_per_atom_in_ranges_from_the_fermi_level": {"−1.5 to 0 eV": 0.86, "−0.3 to 0 eV": 0.18, "0 to 0.3 eV": 0.15, "0 to 1.5 eV": 0.12}, "shares_at_the_fermi_level_percent": {"I 5p": 48, "Te 5p": 44, "Te 5s": 2, "the rest": 5}, "states_at_the_fermi_level_per_eV_per_atom_of_its_element": {"Te 5s": 0.022, "Te 5p": 0.38, "I 5p": 0.11}}, "ground_state": {"method": "r²SCAN+rVV10", "program": "our DFT code", "energy_above_hull_meV_per_atom": 34, "magnetic_order": "none"}, "notes_on_the_results": {"notes": ["Part of Te 5p lies far down, among the s bands, which pull its lower mark down to −8.5 eV, and can pull its centre too, which comes out at −4.08 eV, so neither is given as a value.", "Within 1.5 eV of the Fermi level the density of states, per eV and atom and averaged over about 0.1 eV, is highest (2.09) at −1.05 eV. It stays above half of that from −2.08 to −0.93 eV, which reaches beyond those 1.5 eV. Within 1.5 eV of the Fermi level it is lowest (0.007) at +1.25 eV.", "The remaining notes are on the crystal's structure and ground state.", "In our runs, under 1% of the halogen-rich crystals that began from a measured structure were metals without moments. So the real crystal may distort, split its valences or take moments, and have a gap, though HSE06 seldom opened one in such a metal's own structure."]}, "run_times": {"this_property": ["Our DFT code, r²SCAN+rVV10 single point with density of states (12 atoms, 100 k-points, 800-point k-mesh for the density of states): 60 s on 16 vCPUs (Intel Xeon)."]}}